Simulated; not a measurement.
{"formula": "Ga2GeO4", "space_group": "Ama2", "property": "effective masses", "method": {"name": "r²SCAN without spin–orbit coupling or phonons, as the bare bands' conductivity masses, averaged over each edge's carriers at 300 K", "program": "The DFT code and BoltzTraP2 26.3.1"}, "notes": ["A carrier's mass is the harmonic mean over directions.", "The distance to the next band is the least at one k-point, among the states within 0.1 eV of the edge.", "Coordinates of k are in the reciprocal axes of the conventional cell.", "The remaining notes are on the crystal's structure and ground state.", "The gap in r²SCAN is typically 20 to 30% too narrow, by our tests."], "caution": "Some of these results are doubtful; see the notes after them.", "values": {"electron_mass_mₑ": 1.4, "electron_masses_by_direction_mₑ": {"along a": 1.1, "along c": 1.5, "along b": 1.6}, "electron_density_of_states_mass_mₑ": 2.2, "effective_density_of_conduction_states_at_300_K_per_cm3": 8e+19, "conduction_bottom_at": "near k = (0, 0.58, 0)", "distance_to_the_next_conduction_band_eV": 0.06, "hole_mass_mₑ": 3.1, "hole_masses_by_direction_mₑ": {"along b": 2.2, "along c": 2.5, "along a": 7.3}, "hole_density_of_states_mass_mₑ": 5.5, "effective_density_of_valence_states_at_300_K_per_cm3": 3.2e+20, "valence_top_at": "zone-boundary point k = (0, 0.5, 0.5)", "distance_to_the_next_valence_band_eV": 0.2}, "structure": {"cell": {"a": 8.285, "b": 9.777, "c": 5.077}, "sites": [["Ga", "8c", 0.0505, 0.1667, 0], ["Ge", "4b", 0.25, 0.0805, 0.4878], ["O", "4a", 0, 0, 0.1151], ["O", "4b", 0.25, 0.1902, 0.1767], ["O", "8c", 0.0785, 0.197, 0.6438]], "relaxed_in": "r²SCAN", "starting_structure": "a guess, made by putting other elements into another crystal's structure, and relaxing or resizing it with learned potentials"}, "ground_state": {"method": "r²SCAN", "program": "dft", "energy_above_hull_meV_per_atom": 124, "magnetic_order": "none"}, "notes_on_the_results": {"on_the_method": {"known_error": "We have no test on bands as narrow as its holes', whose masses depend strongly on the functional, and whose real carriers often hop as small polarons, while in our tests the electrons' masses of 12 semiconductors were 8% off HSE06's."}}, "run_times": {"this_property": ["r²SCAN single point with band energies, 2 runs (14 atoms, 48 k-points): 10 s (bands at 9 k-points) and 24 s (bands at 63 k-points) on 4 vCPUs (AMD EPYC).", "r²SCAN single point with band energies, 4 runs (14 atoms, 48 k-points): from 19 s (bands at 247 k-points) to 31 s (bands at 320 k-points) on 16 vCPUs (AMD EPYC), summing to 94 s.", "BoltzTraP2, band interpolation and Boltzmann transport (14 atoms, 4 bands, 558 irreducible k-points): 31 s on 4 vCPUs (AMD EPYC).", "Together these used 29 vCPU-minutes."]}}